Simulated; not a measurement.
{"property": "segregation of a dopant, solute or vacancy to a planar fault", "host": "BAs", "host_structure": "zinc-blende", "fault": "coherent twin boundary on (1 1 1)", "guest": "N on a site of As, neutral", "series": ["Guests on sites of As at the coherent twin boundary on (1 1 1) in zinc-blende BAs"], "definition": "A segregation energy is that of the cell with the guest at a site, less that with it at the reference, 7.3 Å from the fault's middle. A negative one means that the fault binds the guest. The twin is a rotated one, which keeps the crystal's polarity. The record is for this charge alone, which needn't be the stable one.", "method": "r²SCAN in VASP 6.6.1, with plane waves and PAW, in a fixed periodic cell of 288 sites, in which the faults lie 17 Å apart and the guest 11.7 Å from its images. The learned potential PET-MAD, which knows no charge, relaxed 24 starts, with the guest or its neighbours pushed off each site. r²SCAN relaxed every atom, from each ideal site, shaken and without symmetry. It took the PAW files As, B and N, and our own optimiser moved the atoms. Any Bader charges are critic2's, on VASP's grid, and any moments are within the PAW spheres. The plane waves had a cutoff of 500 eV, with Gaussian smearing of 0.01 eV, and energies are taken to zero width. The k-mesh was 2×2×1, shifted off Γ. Each final structure was run with and without spin, unless it had closed shells and a gap of over 0.4 eV, and the lower state kept. HSE06 and PBEsol repeated the main sites as single points on r²SCAN's structures, at 500 and 500 eV. The structures were scaled by 0.998 for PBEsol, which brings the pure host to that functional's own volume. HSE06 began from r²SCAN's spin, at the one k-point (¼, ¼, ¼) and with a coarser grid for the orbitals, and its energies add r²SCAN's change from those to its own mesh and grid. There is no spin–orbit coupling, and no vibration or temperature. Neighbours are listed out to 2.53 Å, or to 1.22 times the nearest one's distance if that is more. The clean fault's and the perfect crystal's values are from smaller cells, with their own meshes and cutoffs.", "known_errors": "No segregation energy has been checked against a measurement. Wider or longer cells moved ten guests' energies by 0.003 eV (3%) on average, and at most by 0.019. A search with about three times the starts, and harder shakes, changed one of 32 cases drawn at random by over 0.01 eV: an interstitial H, by 0.08. None of those guests had a lone pair. Any checks and tests that are quoted were made in another program, our DFT code, on like cells. On 33 cases in semiconductors, the two programs' segregation energies differed on average by 0.005 eV (2%) in r²SCAN and 0.004 (2%) in HSE06, and at most by 0.04 of 1.5 eV.", "segregation_energy_on_the_site_nearest_the_fault's_middle_eV": {"r2SCAN": 0.099, "HSE06": 0.088, "PBEsol": 0.085}, "agreement": "The methods agree on the sign. They span 0.014, or 15% of their mean size.", "lowest_site_near_the_fault": {"height_ang": -4.5, "segregation_energy_eV": {"r2SCAN": 0.003, "HSE06": 0.003, "PBEsol": 0.003}}, "sites": [{"height_ang": 1.05, "segregation_energy_eV": {"r2SCAN": 0.099, "HSE06": 0.088, "PBEsol": 0.085}, "r2SCAN": {"without_the_guest": {"stacking": "hexagonal", "neighbours_ang": "3 B at 2.074, 1 B at 2.094"}, "neighbours_ang": "3 B at 1.716, 1 B at 1.757", "move_off_the_site_ang": 0.02, "bader_charge_e": -2.0, "gap_on_a_mesh_that_misses_the_band_edges_eV": 1.72}}, {"height_ang": -1.74, "segregation_energy_eV": {"r2SCAN": 0.011, "HSE06": 0.007, "PBEsol": 0.007}, "r2SCAN": {"without_the_guest": {"stacking": "cubic", "neighbours_ang": "4 B at 2.073"}, "neighbours_ang": "4 B at 1.720", "move_off_the_site_ang": 0.01, "bader_charge_e": -2.0, "gap_on_a_mesh_that_misses_the_band_edges_eV": 1.69}}, {"height_ang": 3.81, "segregation_energy_eV": {"r2SCAN": 0.025}, "r2SCAN": {"without_the_guest": {"stacking": "cubic", "neighbours_ang": "4 B at 2.071"}, "neighbours_ang": "1 B at 1.717, 3 B at 1.725", "move_off_the_site_ang": 0.0, "bader_charge_e": -2.0, "gap_on_a_mesh_that_misses_the_band_edges_eV": 1.73}}, {"height_ang": -4.5, "segregation_energy_eV": {"r2SCAN": 0.003, "HSE06": 0.003, "PBEsol": 0.003}, "r2SCAN": {"without_the_guest": {"stacking": "cubic", "neighbours_ang": "4 B at 2.073"}, "neighbours_ang": "1 B at 1.717, 3 B at 1.725", "move_off_the_site_ang": 0.0, "bader_charge_e": -2.0, "gap_on_a_mesh_that_misses_the_band_edges_eV": 1.73}}, {"height_ang": 6.57, "segregation_energy_eV": {"r2SCAN": 0.004}, "r2SCAN": {"without_the_guest": {"stacking": "cubic", "neighbours_ang": "4 B at 2.073"}, "neighbours_ang": "1 B at 1.717, 3 B at 1.725", "move_off_the_site_ang": 0.0, "bader_charge_e": -2.0, "gap_on_a_mesh_that_misses_the_band_edges_eV": 1.72}}, {"height_ang": -7.26, "role": "the reference", "stands_at_eV": 0.0, "r2SCAN": {"without_the_guest": {"stacking": "cubic", "neighbours_ang": "4 B at 2.073"}, "neighbours_ang": "1 B at 1.716, 3 B at 1.725", "move_off_the_site_ang": 0.0, "bader_charge_e": -2.0, "gap_on_a_mesh_that_misses_the_band_edges_eV": 1.72}}], "change_in_the_fault's_energy_for_each_percent_of_those_sites_mJ_per_m2": {"about": "It's an estimate for dilute guests spread at random, with no segregation. One part sums the energies on the 4 atomic planes of As nearest the fault, and is uncertain by about 0.3, from the reference alone. The other is from the fault's own stress, as each per cent changes the lattice by −0.221%, taken as alike along all axes.", "r2SCAN": -0.3, "its_parts": {"from_the_sites": 2.2, "from_the_lattice": -2.6}}, "relaxation_volume_at_the_reference_from_the_cell's_pressure_r2SCAN_ang3": -18.2, "clean_fault_r2SCAN": {"energy_mJ_per_m2": 15.7, "expansion_along_the_normal_ang": 0.021, "volume_for_each_site_ang3": 13.73}, "perfect_crystal_r2SCAN": {"space_group": "F-43m (216)", "unstrained_cell_to_which_the_indices_refer": {"a_ang": 4.787, "b_ang": 4.787, "c_ang": 4.787, "alpha": 90.0, "beta": 90.0, "gamma": 90.0}, "bulk_modulus_at_fixed_shape_and_sites_GPa": 142, "unstrained_gap_on_its_own_denser_mesh_eV": 1.4}, "structures_r2SCAN": {"about": "The atoms are those nearest the guest, in Å from it, with z along the fault's normal.", "cell_ang": [[10.154, -5.862, 0.0], [0.0, 11.725, 0.0], [0.0, 0.0, 33.204]], "at_a_height_of_1.05_ang": ["N 0.000 0.000 0.000", "B 1.401 0.809 0.568", "B 0.000 -1.619 0.568", "B -1.402 0.809 0.568", "B 0.000 0.000 -1.757", "As 1.638 0.945 2.687", "As 0.000 -1.892 2.687", "As -1.638 0.945 2.687", "As 1.631 2.872 -0.026", "As 3.303 -0.024 -0.026", "As -1.672 -2.849 -0.026", "As 1.672 -2.849 -0.026", "As -3.303 -0.024 -0.026", "As -1.631 2.872 -0.026", "As 1.666 0.962 -2.714", "As 0.000 -1.924 -2.714", "As -1.666 0.962 -2.714"], "at_the_reference": ["N 0.000 0.000 0.000", "B 0.001 0.000 -1.716", "B -1.408 -0.813 0.574", "B 1.409 -0.813 0.574", "B 0.001 1.627 0.574", "As 1.664 0.960 -2.677", "As -1.637 -0.946 2.699", "As 0.001 -1.921 -2.678", "As 0.000 1.891 2.699", "As -1.663 0.960 -2.677", "As 1.638 -0.946 2.699", "As -3.305 0.017 -0.011", "As 1.669 2.854 -0.011", "As 3.306 0.017 -0.011", "As -1.637 -2.872 -0.011", "As 1.638 -2.872 -0.011", "As -1.668 2.854 -0.010"]}, "run_times": ["r²SCAN relaxation of the perfect crystal, in VASP (2 atoms): 78 s on 16 vCPUs (AMD EPYC).", "r²SCAN relaxation of a fault, with single points of it and of the perfect crystal, in VASP (24 atoms): 210 s on 32 vCPUs (AMD EPYC).", "a search of a guest's sites and forms on the learned potential PET-MAD (288 atoms): 129 s on 16 vCPUs (Intel Xeon).", "r²SCAN runs of the wide cell without a guest, in VASP, 2 runs (288 atoms): 1,248 to 4,587 s each on 32 vCPUs (AMD EPYC, Intel Xeon).", "r²SCAN relaxation and single point of a guest at one site, in VASP, 6 runs (288 atoms): 5,010 to 11,273 s each on 32 vCPUs (AMD EPYC).", "HSE06 single points on r²SCAN's structures, in VASP, 4 runs (288 atoms): 6,188 to 8,888 s each on 32 vCPUs (AMD EPYC).", "PBEsol search for the perfect crystal's volume, in VASP (2 atoms): 12 s on 16 vCPUs (AMD EPYC).", "PBEsol single points on r²SCAN's structures, in VASP, 4 runs (288 atoms): 549 to 1,150 s each on 32 vCPUs (AMD EPYC, Intel Xeon)."]}